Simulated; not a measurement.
{"step": "CHNH* → CNH* + H*", "face": "δ-Ni₂Si(100)", "method": "r²SCAN+rVV10 single points in two plane-wave PAW programs, our DFT code and VASP 6.6.1 (at 600 eV, mostly on its GW or hard potentials, with real-space projectors and from a rough start in RPBE), on a saddle and the minima on its two sides, as rev-vdW-DF2 made them from a learned potential's path. They share the slab of 72 atoms, the k-mesh and the smearing. Both values are without spin, so that they can be compared. rev-vdW-DF2 found no moment at the saddle, though r²SCAN may have a lower, magnetic state. The minima needn't be the lowest states of the reactants and products, and a star marks what is adsorbed. This tests the programs, and says nothing of the functional's own error.", "bonded": {"before": "C to 2 Ni; H to 1 Ni", "top": "C to 2 Ni; H to 1 Ni", "after": "C to 2 Ni; H to 1 Ni and 1 Si"}, "top_above_the_minimum_before_it_eV": {"our DFT code": 0.055, "VASP": 0.054, "difference": "0.001 eV, of values near zero"}, "top_above_the_minimum_after_it_eV": {"our DFT code": 0.374, "VASP": 0.374, "difference": "0.000 eV, 0.0% of their mean size"}, "run_times": ["r²SCAN+rVV10 single point on a slab in our DFT code, with a search for lower electronic states, 3 runs (76 atoms): 107 to 288 s each on 16 vCPUs (AMD EPYC)."]}